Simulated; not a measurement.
{"series": "Ordered monolayers: R–SO₃H → RSO₃* + ½ H₂; bare Cu(111); 4.55 molecules per nm²", "what_changes": "the tail", "about": "These values are gathered from the members' own records, and the series may have further members that aren't given here. A pair of members is compared in the methods that have both. The methods disagree on it if two put it in opposite orders, each by more than any stated margin, and it's otherwise too close to tell if one is within that margin. Signs are counted likewise. A percentage is null where the mean size is within the margin. Agreement between methods doesn't show that they're right.", "quantities": [{"quantity": "the energy of the equation, per molecule, in eV", "methods_and_checks": ["Plane-wave PAW DFT in VASP 6.6.1, at 0 K with no vibrations. rev-vdW-DF2 relaxed the structures, and r²SCAN+rVV10, optB88-vdW and BEEF-vdW are single points on those. These calculations missed our marks against measured monolayers, as their changes of work function are off by 69 to 87%, mostly too negative, and their energies are unchecked. A second, harder search of 55 random layers found a packing over 0.1 eV lower for 3 of them, by up to 0.3 eV (16%). It moved their changes of work function, which depend strongly on the packing, by about 0.14 eV (12%) on average, and by up to 1.6 eV."], "members": [{"member": "R = butyl", "rev-vdW-DF2": -1.23, "r²SCAN+rVV10": -1.51, "optB88-vdW": -1.52, "BEEF-vdW": -0.86}, {"member": "R = phenyl", "rev-vdW-DF2": -1.25, "r²SCAN+rVV10": -1.62, "optB88-vdW": -1.52, "BEEF-vdW": -0.84}, {"member": "R = dodecyl", "rev-vdW-DF2": -1.91, "r²SCAN+rVV10": -2.23, "optB88-vdW": -2.48, "BEEF-vdW": -1.4}, {"member": "R = octadecyl", "rev-vdW-DF2": -2.43, "r²SCAN+rVV10": -2.76, "optB88-vdW": -3.21, "BEEF-vdW": -1.75}], "agreement": {"margin": 0.1, "all methods": {"on_each_member's_sign": {"agree": 4, "disagree": 0}, "on_each_pair's_order": {"agree": 5, "disagree": 0, "too_close_to_tell": 1}}, "r²SCAN+rVV10 against rev-vdW-DF2": {"on_each_member's_sign": {"agree": 4, "disagree": 0}, "on_each_pair's_order": {"agree": 5, "disagree": 0, "too_close_to_tell": 1}, "mean_difference": -0.325, "mean_absolute_difference_as_percent_of_the_mean_size": 19.1, "mean_absolute_difference_in_changes_between_members_as_percent_of_their_mean_size": 6.6}, "optB88-vdW against rev-vdW-DF2": {"on_each_member's_sign": {"agree": 4, "disagree": 0}, "on_each_pair's_order": {"agree": 5, "disagree": 0, "too_close_to_tell": 1}, "mean_difference": -0.477, "mean_absolute_difference_as_percent_of_the_mean_size": 28.0, "mean_absolute_difference_in_changes_between_members_as_percent_of_their_mean_size": 42.5}, "BEEF-vdW against rev-vdW-DF2": {"on_each_member's_sign": {"agree": 4, "disagree": 0}, "on_each_pair's_order": {"agree": 5, "disagree": 0, "too_close_to_tell": 1}, "mean_difference": 0.493, "mean_absolute_difference_as_percent_of_the_mean_size": 28.9, "mean_absolute_difference_in_changes_between_members_as_percent_of_their_mean_size": 24.2}}}, {"quantity": "the change of work function, in eV", "methods_and_checks": ["Plane-wave PAW DFT in VASP 6.6.1, at 0 K with no vibrations. rev-vdW-DF2 relaxed the structures, and r²SCAN+rVV10, optB88-vdW and BEEF-vdW are single points on those. These calculations missed our marks against measured monolayers, as their changes of work function are off by 69 to 87%, mostly too negative, and their energies are unchecked. A second, harder search of 55 random layers found a packing over 0.1 eV lower for 3 of them, by up to 0.3 eV (16%). It moved their changes of work function, which depend strongly on the packing, by about 0.14 eV (12%) on average, and by up to 1.6 eV."], "members": [{"member": "R = butyl", "rev-vdW-DF2": -0.17, "r²SCAN+rVV10": -0.18, "optB88-vdW": -0.09, "BEEF-vdW": 0.02}, {"member": "R = phenyl", "rev-vdW-DF2": -2.24, "r²SCAN+rVV10": -2.33, "optB88-vdW": -2.15, "BEEF-vdW": -2.06}, {"member": "R = dodecyl", "rev-vdW-DF2": -1.45, "r²SCAN+rVV10": -1.5, "optB88-vdW": -1.42, "BEEF-vdW": -1.26}, {"member": "R = octadecyl", "rev-vdW-DF2": -1.46, "r²SCAN+rVV10": -1.51, "optB88-vdW": -1.45, "BEEF-vdW": -1.27}], "agreement": {"margin": 0.3, "all methods": {"on_each_member's_sign": {"agree": 3, "disagree": 0, "too_close_to_tell": 1}, "on_each_pair's_order": {"agree": 5, "disagree": 0, "too_close_to_tell": 1}}, "r²SCAN+rVV10 against rev-vdW-DF2": {"on_each_member's_sign": {"agree": 3, "disagree": 0, "too_close_to_tell": 1}, "on_each_pair's_order": {"agree": 5, "disagree": 0, "too_close_to_tell": 1}, "mean_difference": -0.05, "mean_absolute_difference_as_percent_of_the_mean_size": 3.8, "mean_absolute_difference_in_changes_between_members_as_percent_of_their_mean_size": 3.9}, "optB88-vdW against rev-vdW-DF2": {"on_each_member's_sign": {"agree": 3, "disagree": 0, "too_close_to_tell": 1}, "on_each_pair's_order": {"agree": 5, "disagree": 0, "too_close_to_tell": 1}, "mean_difference": 0.0525, "mean_absolute_difference_as_percent_of_the_mean_size": 3.9, "mean_absolute_difference_in_changes_between_members_as_percent_of_their_mean_size": 4.7}, "BEEF-vdW against rev-vdW-DF2": {"on_each_member's_sign": {"agree": 3, "disagree": 0, "too_close_to_tell": 1}, "on_each_pair's_order": {"agree": 5, "disagree": 0, "too_close_to_tell": 1}, "mean_difference": 0.188, "mean_absolute_difference_as_percent_of_the_mean_size": 14.1, "mean_absolute_difference_in_changes_between_members_as_percent_of_their_mean_size": 0.5}}}]}